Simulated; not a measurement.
{"material": "Li", "structure_type": "space group Im-3m", "space_group": "Im-3m (229)", "method": "Plane-wave PAW DFT, on a perfect, fully ordered crystal. r²SCAN, PBEsol and RPBE each relaxed it at 0 K within its space group, and searched its primitive cell for a lower electronic or magnetic state. Each keeps its own lattice. The main method is r²SCAN, whose lattice and moments any further method takes, with no such search. Spin–orbit coupling is left out unless it's named. The values are thermal means at 295 K over the interpolated bands' Fermi surface, of both spins. ρλ is the resistivity times the mean free path if every state has the same path, and at equal specularity and reflection a lower one usually means that walls and grain boundaries cost less. Its mean is that of the mean conductivity. The ballistic conductance is per area of the named plane. Sheets are counted in the double-zone scheme where the space group sticks bands together. These values have no lab check of their own.", "conventional_cell_by_method": {"r²SCAN": {"a_A": 3.479}, "PBEsol": {"a_A": 3.4337}, "RPBE": {"a_A": 3.4803}}, "primitive_cell_in_r²SCAN": {"vectors_A": [[-1.7395, 1.7395, 1.7395], [1.7395, -1.7395, 1.7395], [1.7395, 1.7395, -1.7395]], "fractional_sites": [["Li", 0.0, 0.0, 0.0]]}, "by_method": {"r²SCAN": {"rho_lambda_1e-16_ohm_m2": 9.66, "ballistic_conductance_1e15_S_m2": {"(001)": 0.775, "(110)": 0.769, "(111)": 0.793, "mean over all planes": 0.776}, "area_of_both_spins_per_A2": 31.6, "mean_speed_1e5_m_s": 9.56, "states_per_eV_and_atom": 0.433}, "PBEsol": {"rho_lambda_1e-16_ohm_m2": 9.41, "ballistic_conductance_1e15_S_m2": {"(001)": 0.796, "(110)": 0.789, "(111)": 0.816, "mean over all planes": 0.797}, "area_of_both_spins_per_A2": 32.5, "mean_speed_1e5_m_s": 8.68, "states_per_eV_and_atom": 0.473}, "RPBE": {"rho_lambda_1e-16_ohm_m2": 9.67, "ballistic_conductance_1e15_S_m2": {"(001)": 0.774, "(110)": 0.768, "(111)": 0.792, "mean over all planes": 0.775}, "area_of_both_spins_per_A2": 31.6, "mean_speed_1e5_m_s": 8.75, "states_per_eV_and_atom": 0.474}, "r²SCAN with spin–orbit coupling": {"rho_lambda_1e-16_ohm_m2": 9.66, "ballistic_conductance_1e15_S_m2": {"(001)": 0.775, "(110)": 0.77, "(111)": 0.793, "mean over all planes": 0.777}, "area_of_both_spins_per_A2": 31.7, "mean_speed_1e5_m_s": 9.56, "states_per_eV_and_atom": 0.433}, "LAK": {"rho_lambda_1e-16_ohm_m2": 9.67, "ballistic_conductance_1e15_S_m2": {"(001)": 0.775, "(110)": 0.769, "(111)": 0.793, "mean over all planes": 0.776}, "area_of_both_spins_per_A2": 31.6, "mean_speed_1e5_m_s": 9.95, "states_per_eV_and_atom": 0.416}, "TASK": {"rho_lambda_1e-16_ohm_m2": 9.66, "ballistic_conductance_1e15_S_m2": {"(001)": 0.776, "(110)": 0.771, "(111)": 0.792, "mean over all planes": 0.777}, "area_of_both_spins_per_A2": 31.7, "mean_speed_1e5_m_s": 11.3, "states_per_eV_and_atom": 0.365}, "HSE06": {"rho_lambda_1e-16_ohm_m2": 9.67, "ballistic_conductance_1e15_S_m2": {"(001)": 0.775, "(110)": 0.769, "(111)": 0.791, "mean over all planes": 0.776}, "area_of_both_spins_per_A2": 31.6, "mean_speed_1e5_m_s": 10.4, "states_per_eV_and_atom": 0.398}}, "mean_rho_lambda": {"range_across_methods_as_percent_of_their_mean": 2.7, "over_copper's_in_the_same_functional": {"r²SCAN": 1.47, "PBEsol": 1.44, "RPBE": 1.4, "r²SCAN with spin–orbit coupling": 1.47, "LAK": 1.47, "TASK": 1.47, "HSE06": 1.47}}, "sheets_in_r²SCAN_at_0_K_with_at_least_1_percent_of_the_area": [{"copies": 1, "form": "closed, around electrons", "percent_of_the_area": 100.0, "mean_speed_1e5_m_s": 9.55}], "percent_of_the_projected_states_within_0.1_eV_of_the_Fermi_level_in_r²SCAN": {"Li s": 72, "Li p": 28}, "run_times": ["r²SCAN relaxation of the crystal, with a search for lower electronic states, in the DFT code (1 atoms): 36 s on 16 vCPUs (Intel Xeon).", "PBEsol relaxation of the crystal, with a search for lower electronic states, in the DFT code (1 atoms): 22 s on 32 vCPUs (Intel Xeon).", "RPBE relaxation of the crystal, with a search for lower electronic states, in the DFT code (1 atoms): 11 s on 32 vCPUs (Intel Xeon).", "r²SCAN Fermi surface, in the DFT code (1 atoms): 4 s on 16 vCPUs (AMD EPYC).", "PBEsol Fermi surface, in the DFT code (1 atoms): 8 s on 16 vCPUs (Intel Xeon).", "RPBE Fermi surface, in the DFT code (1 atoms): 3 s on 16 vCPUs (Intel Xeon 6975P-C).", "r²SCAN with spin–orbit coupling Fermi surface, in the DFT code (1 atoms): 5 s on 16 vCPUs (Intel Xeon 6975P-C).", "LAK Fermi surface, in the DFT code (1 atoms): 4 s on 16 vCPUs (Intel Xeon 6975P-C).", "TASK Fermi surface, in the DFT code (1 atoms): 3 s on 16 vCPUs (AMD EPYC 9R45).", "HSE06 Fermi surface, in the DFT code (1 atoms): 5 s on 16 vCPUs (Intel Xeon 6975P-C)."]}